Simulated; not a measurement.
{"series": "Adsorption of BCl3 on bare Al₂O₃", "what_changes": "its form and face", "about": "These values are gathered from the members' own records, and the series may have further members that aren't given here. A pair of members is compared in the methods that have both. The methods disagree on it if two put it in opposite orders, each by more than any stated margin, and it's otherwise too close to tell if one is within that margin. Signs are counted likewise. A percentage is null where the mean size is within the margin. Agreement between methods doesn't show that they're right.", "quantities": [{"quantity": "adsorption energy, in eV", "methods_and_checks": ["Plane-wave PAW DFT, with one adsorbate in a periodic slab's cell. A learned potential proposed the poses, r²SCAN+rVV10 relaxed the best, and the other functionals took its lowest structure, which they relaxed again on metals and left as it was elsewhere, so another form may be lower in them. Each value is for the lowest structure found in which the adsorbate stays whole, counted from the clean slab and the free adsorbate, and is negative for binding. A member that reacted in every start, or in effect in its lowest structure, is missing. Reactions weren't searched for and no barrier was calculated, so a member with no remark on a lower product may be only metastable too. Members can also differ in their cell, as each one's coverage shows, and unlike surfaces in their slab's thickness and in how fully they're ended."], "members": [{"member": "bare α-Al₂O₃(0001)", "note": "0.7 per nm²; B bonded to the surface's O at 1.39 Å, with 1 Al–O bond of the slab opened; the search also met a lower product of a reaction, at -2.92 eV in r²SCAN+rVV10; its class is unchecked against measurements", "r²SCAN+rVV10": -2.08, "rev-vdW-DF2": -1.94, "RPBE-D3": -1.8, "HSE06-D3": -2.13, "ωB97M-V": -2.09}, {"member": "bare α-Al₂O₃(1-102)", "note": "0.8 per nm²; B bonded to the surface's O at 1.42 Å; its class is unchecked against measurements", "r²SCAN+rVV10": -2.74, "rev-vdW-DF2": -2.49, "RPBE-D3": -2.31, "HSE06-D3": -2.9, "ωB97M-V": -2.86}, {"member": "bare amorphous Al₂O₃", "note": "0.9 per nm²; B bonded to the surface's O at 1.43 Å, with 1 Al–O bond of the slab opened; the search also met a lower product of a reaction, at -3.24 eV in r²SCAN+rVV10; its class is unchecked against measurements. ", "r²SCAN+rVV10": -2.11, "rev-vdW-DF2": -1.93, "RPBE-D3": -1.74, "HSE06-D3": -2.19, "ωB97M-V": -2.12}], "agreement": {"margin": 0.05, "all methods": {"on_each_member's_sign": {"agree": 3, "disagree": 0}, "on_each_pair's_order": {"agree": 2, "disagree": 1}}, "rev-vdW-DF2 against r²SCAN+rVV10": {"on_each_member's_sign": {"agree": 3, "disagree": 0}, "on_each_pair's_order": {"agree": 2, "disagree": 0, "too_close_to_tell": 1}, "mean_difference": 0.19, "mean_absolute_difference_as_percent_of_the_mean_size": 8.2, "mean_absolute_difference_in_changes_between_members_as_percent_of_their_mean_size": 16.7}, "RPBE-D3 against r²SCAN+rVV10": {"on_each_member's_sign": {"agree": 3, "disagree": 0}, "on_each_pair's_order": {"agree": 2, "disagree": 0, "too_close_to_tell": 1}, "mean_difference": 0.36, "mean_absolute_difference_as_percent_of_the_mean_size": 15.6, "mean_absolute_difference_in_changes_between_members_as_percent_of_their_mean_size": 22.7}, "HSE06-D3 against r²SCAN+rVV10": {"on_each_member's_sign": {"agree": 3, "disagree": 0}, "on_each_pair's_order": {"agree": 2, "disagree": 0, "too_close_to_tell": 1}, "mean_difference": -0.0967, "mean_absolute_difference_as_percent_of_the_mean_size": 4.2, "mean_absolute_difference_in_changes_between_members_as_percent_of_their_mean_size": 16.7}, "ωB97M-V against r²SCAN+rVV10": {"on_each_member's_sign": {"agree": 3, "disagree": 0}, "on_each_pair's_order": {"agree": 2, "disagree": 0, "too_close_to_tell": 1}, "mean_difference": -0.0467, "mean_absolute_difference_as_percent_of_the_mean_size": 2.0, "mean_absolute_difference_in_changes_between_members_as_percent_of_their_mean_size": 16.7}}}]}